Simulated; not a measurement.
{"formula": "CaThB8", "space_group": "Cmmm", "property": "orbital make-up of the electronic states", "method": {"name": "r²SCAN, with Löwdin's projections of the states", "program": "our DFT code", "known_error": "In our tests on 61 crystals, our DFT code and VASP agreed within 0.05 eV on a centre and 1 point on a share nine times in ten, but another choice of orbitals often changes a share by 10 to 60% of itself, and typically moves a centre by 0.1 eV, or by 0.3 for an early metal's d and 0.7 for a metal's p."}, "notes": ["Our DFT code projects the states on free atoms' orbitals, made orthogonal by Löwdin's method, and our own script averages over energy, so counts and shares are approximate.", "A shell's centre is the mean energy of the middle 80% of its filled states, over all its element's atoms, and its marks are the means around their 10% and 90% points. Its count includes its share of the bonds, so a formally empty shell has one too.", "Energies are from the Fermi level, and states are counted down to −12 eV, or −17 for Th 6d and B 2p. A shell may have gaps between its marks, so its centre is a mean and needn't be a level. Weight in a distant band can pull a mark far out, and the centre too.", "Densities of states are of both spins, and are converged to about 5%, except beside narrow peaks and in dips. Those at the Fermi level are averaged over about 0.1 eV, so beside a steep edge they take in its tail.", "The rest of the states lies in shells that aren't named, such as most elements' outer s, or in no orbital, as between the atoms. Most metals' empty p shells aren't projected on, so their neighbours' counts and shares take in part of that weight.", "The empty d shell of Ca is projected on for the shares, and not for the counts.", "The d shells of Ca and Th are wide enough to take in part of the neighbours' states, so their weight in the filled states and at the Fermi level can be too high.", "The f shell of Th is empty in the free atom, so its count is mixed in from other states, and its weight in the filled states and at the Fermi level depends much on the projection.", "These states are calculated without spin–orbit coupling, which would split Th 5f and Th 6d."], "structure": {"cell": {"a": 10.082, "b": 10.282, "c": 4.095}, "sites": [["Ca", "4i", 0, 0.1804, 0], ["Th", "4g", 0.3144, 0, 0], ["B", "4h", 0.0894, 0, 0.5], ["B", "4j", 0, 0.413, 0.5], ["B", "8m", 0.25, 0.25, 0.204], ["B", "8q", 0.143, 0.3175, 0.5], ["B", "8q", 0.1808, 0.1437, 0.5]], "relaxed_in": "r²SCAN", "starting_structure": "a guess, made by putting other elements into another crystal's structure, and relaxing or resizing it with learned potentials"}, "values": {"filled_shells": {"Th 6d": {"electrons_per_atom": 2.4, "centre_eV": -4.27, "lower_mark_eV": -9.8, "upper_mark_eV": -0.7}, "Th 5f": {"electrons_per_atom": 0.6, "centre_eV": -2.65, "lower_mark_eV": -7.0, "upper_mark_eV": -0.4}, "B 2p": {"electrons_per_atom": 2.5, "centre_eV": -4.97, "lower_mark_eV": -10.6, "upper_mark_eV": -1.7}}, "states_at_the_fermi_level_per_eV_per_atom": 0.16, "mean_states_per_eV_per_atom_in_ranges_from_the_fermi_level": {"−1.5 to 0 eV": 0.16, "−0.3 to 0 eV": 0.14, "0 to 0.3 eV": 0.15, "0 to 1.5 eV": 0.19}, "shares_at_the_fermi_level_percent": {"B 2p": 47, "Th 6d": 20, "Th 5f": 14, "Ca 3d": 12, "the rest": 6}, "states_at_the_fermi_level_per_eV_per_atom_of_its_element": {"Ca 3d": 0.2, "Th 6d": 0.32, "Th 5f": 0.23, "B 2p": 0.095}}, "ground_state": {"method": "r²SCAN", "program": "our DFT code", "energy_above_hull_meV_per_atom": 0, "magnetic_order": "none"}, "notes_on_the_results": {"notes": ["Within 1.5 eV of the Fermi level the density of states, per eV and atom and averaged over about 0.1 eV, is highest (0.33) at the upper end of that range. Within 1.5 eV of the Fermi level it is lowest (0.10) at −1.45 eV."]}, "run_times": {"this_property": ["Our DFT code, r²SCAN single point with density of states, 2 runs (20 atoms, 225 k-points, 1,296-point k-mesh for the density of states): 32 to 50 s each on 16 vCPUs (Intel Xeon).", "Of these, the runs added for the analysis of the shells (methods run: r²SCAN) used 8.5 vCPU-minutes.", "Of these, the runs added for the analysis of the Fermi level (methods run: r²SCAN) used 13 vCPU-minutes.", "A calculation may also rest on runs that weren't added for it."]}}